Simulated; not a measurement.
{"material": "amorphous Ge₃₂Se₆₈", "family": "chalcogenide glasses", "design": {"Ge": 32, "As": 0, "Sb": 0, "Si": 0, "Ga": 0, "chalcogens": {"Se": 100}}, "nominal_atomic_percent": {"Ge": 32, "Se": 68.0}, "method": "One small cell of this glass, which a learned potential quenched from the melt. r²SCAN-D3 in the DFT code relaxed the atoms without spin, in a cell whose volume the potential had set, and HSE06 was run on the result. A gap lies between a cell's highest filled and lowest empty levels at Γ. The gap without tail states leaves about four orbitals per hundred atoms out of each band. The formation energy is from the elements' crystals, with no correction. The quench is many orders of magnitude faster than any real melt's, and the glass has no hydrogen or pores, so a deposited film may be denser or lighter. This composition may crystallise or unmix when it is really melted. In tests r²SCAN-D3 lowered the potential's resting cells by 20 to 75 meV/atom, so the potential's structures are approximate.", "check_against_measurements": "None of these values has been checked against measurements.", "atoms_in_the_cell": {"Ge": 26, "Se": 55}, "shows_crystalline_order": false, "formation_energy_ev_per_atom": -0.167, "r2scan_gap_ev": 0.713, "r2scan_gap_without_tail_states_ev": 1.417, "hse06_gap_ev": 1.151, "hse06_gap_without_tail_states_ev": 1.948, "relaxation": {"converged": true, "steps": 31, "energy_change_ev": -2.044, "largest_force_left_ev_per_angstrom": 0.031}, "structure_from_the_learned_potential": {"cubic_cell_side_angstrom": 13.86, "positions_angstrom": {"Ge": [[6.278, 8.037, 13.38], [11.258, 10.35, 5.264], [4.978, 13.421, 5.078], [11.596, 12.357, 9.762], [10.845, 13.388, 12.719], [13.784, 6.217, 10.883], [2.303, 7.307, 3.003], [12.44, 0.689, 2.699], [4.86, 2.654, 11.306], [3.168, 5.343, 9.113], [6.723, 4.472, 3.242], [12.288, 9.577, 11.207], [7.63, 2.093, 5.825], [5.438, 8.316, 9.617], [10.875, 11.967, 1.945], [10.909, 4.044, 10.864], [13.08, 7.318, 6.688], [12.749, 7.451, 0.227], [12.383, 13.125, 6.191], [4.772, 13.591, 13.061], [9.857, 1.694, 8.187], [3.808, 7.6, 6.437], [11.42, 2.115, 13.35], [13.343, 6.117, 3.561], [6.491, 2.542, 0.793], [4.121, 11.008, 7.531]], "Se": [[2.715, 12.934, 7.75], [5.973, 7.505, 7.451], [9.633, 11.646, 13.84], [12.538, 5.173, 5.558], [8.112, 6.901, 0.652], [2.614, 5.596, 6.801], [4.254, 11.237, 13.207], [6.696, 3.58, 12.518], [0.502, 8.525, 10.679], [6.246, 10.34, 0.239], [6.977, 0.529, 4.154], [4.99, 3.802, 9.198], [9.91, 2.633, 5.824], [7.307, 6.804, 2.852], [11.163, 10.098, 9.161], [10.173, 4.206, 13.106], [2.581, 8.248, 0.793], [10.967, 8.293, 12.705], [13.011, 2.532, 1.301], [5.221, 10.701, 9.62], [13.217, 1.124, 4.913], [11.544, 6.433, 2.058], [6.597, 0.153, 0.661], [11.675, 6.046, 9.807], [0.13, 9.358, 0.799], [3.458, 7.299, 10.429], [10.511, 9.918, 3.052], [0.412, 8.245, 4.244], [12.543, 2.339, 11.2], [8.37, 3.181, 2.149], [13.183, 12.5, 1.73], [7.175, 7.762, 11.16], [5.228, 0.346, 10.817], [0.03, 5.574, 13.157], [4.4, 6.718, 0.175], [10.11, 0.196, 2.793], [12.873, 11.951, 11.82], [9.034, 3.616, 9.524], [10.15, 12.279, 6.144], [4.304, 0.681, 7.111], [3.35, 13.41, 3.537], [2.429, 9.398, 7.104], [1.158, 4.404, 9.903], [4.803, 3.605, 2.114], [4.37, 7.64, 4.113], [7.459, 1.027, 7.91], [13.487, 11.108, 5.586], [10.813, 8.248, 6.242], [6.431, 4.165, 5.6], [12.955, 13.785, 8.412], [1.488, 5.091, 2.749], [5.697, 11.229, 5.781], [2.809, 2.85, 12.524], [9.64, 13.421, 10.587], [2.879, 0.941, 0.046]]}}, "structure_relaxed_by_dft": {"cubic_cell_side_angstrom": 13.86, "positions_angstrom": {"Ge": [[6.323, 8.224, 13.666], [11.181, 10.183, 5.096], [4.871, 13.349, 4.573], [11.41, 12.397, 9.521], [11.618, 13.127, 13.25], [13.656, 6.288, 10.921], [2.438, 7.335, 3.076], [12.402, 0.575, 2.605], [4.604, 2.773, 11.6], [3.188, 5.538, 9.291], [6.995, 4.535, 3.333], [12.067, 9.506, 11.128], [7.554, 1.86, 5.902], [5.312, 8.685, 9.788], [10.474, 11.883, 1.915], [10.956, 3.718, 10.849], [13.318, 7.181, 6.555], [12.7, 7.586, 0.315], [12.321, 12.957, 5.956], [4.987, 13.673, 13.34], [8.955, 1.441, 8.621], [3.943, 7.769, 6.531], [11.948, 1.848, 13.165], [13.412, 6.008, 3.517], [6.606, 2.65, 0.887], [4.029, 11.244, 7.42]], "Se": [[2.577, 13.153, 7.306], [6.056, 7.869, 7.666], [9.643, 11.854, 13.553], [12.715, 4.993, 5.494], [8.227, 7.046, 0.773], [2.891, 5.71, 6.938], [4.545, 11.305, 13.27], [6.423, 3.844, 12.704], [0.254, 8.59, 10.394], [6.117, 10.364, 0.898], [6.942, 0.601, 4.025], [4.738, 3.762, 9.416], [9.916, 1.652, 6.472], [7.552, 6.883, 3.0], [10.742, 10.146, 9.236], [10.28, 3.491, 13.123], [2.668, 8.254, 0.868], [10.854, 8.385, 12.79], [13.302, 2.285, 1.233], [4.836, 11.01, 9.666], [13.187, 1.017, 4.781], [11.584, 6.352, 2.051], [7.038, 0.339, 0.55], [11.534, 5.829, 9.947], [0.02, 9.474, 0.842], [3.401, 7.498, 10.572], [10.116, 9.853, 2.946], [0.434, 8.163, 4.204], [12.812, 2.191, 10.977], [8.584, 3.369, 2.031], [12.9, 12.327, 1.396], [7.105, 8.382, 11.355], [5.094, 0.497, 11.078], [0.094, 5.809, 13.168], [4.512, 6.791, 0.308], [10.056, 0.234, 2.716], [12.897, 11.954, 11.483], [8.943, 3.557, 9.635], [10.107, 12.119, 6.072], [3.884, 0.909, 6.247], [3.712, 12.81, 2.703], [2.436, 9.504, 7.063], [1.152, 4.589, 9.972], [5.03, 3.52, 2.449], [4.492, 7.719, 4.214], [6.704, 1.09, 7.993], [13.375, 11.11, 4.952], [11.018, 7.996, 5.829], [7.128, 4.219, 5.691], [13.033, 13.466, 8.172], [1.632, 5.096, 2.767], [5.708, 11.444, 5.811], [2.563, 2.657, 12.74], [9.557, 13.649, 10.268], [3.304, 1.054, 0.662]]}}, "run_times": ["a learned potential's quench at 0.5 K/ps in LAMMPS, 4 melts to a run, 4 runs (400 atoms): 5,728 to 5,819 s each on 4 vCPUs (AMD EPYC).", "a learned potential's quench of 6 small cells in LAMMPS (81 atoms): 313 s on 4 vCPUs (AMD EPYC).", "r²SCAN-D3 relaxation, 6 runs (79 to 81 atoms): 140 to 628 s each on 16 vCPUs (AMD EPYC).", "r²SCAN-D3 single point, 6 runs (79 to 81 atoms): 11 to 25 s each on 16 vCPUs (AMD EPYC, Intel Xeon).", "HSE06 single point, 6 runs (79 to 81 atoms): 33 to 54 s each on 16 vCPUs (AMD EPYC, Intel Xeon)."]}